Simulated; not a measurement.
{"formula": "Al2Sn2S5", "space_group": "Pna2_1", "property": "elastic stiffness", "method": {"name": "r²SCAN, from the stresses under strains of about 1% with the atoms relaxed, at 0 K", "program": "dft", "known_error": "In our tests of r²SCAN on semiconductors and insulators without moments, the bulk modulus was typically 6% from the measured one (167 crystals), and the shear modulus 4%, mostly too high (57)."}, "notes": ["The constants are the independent ones, in Voigt's notation, with x along a and y in the plane of a and b.", "The first three moduli are a polycrystal's, as Hill's means of Reuss's and Voigt's bounds, and they give the sound speeds and the Debye temperature. The hydrostatic bulk modulus is a single crystal's, in the limit of zero pressure. The minimum conductivity is Cahill's estimate of what vibrations alone would carry in the same solid fully disordered, at high temperature, and isn't the crystal's.", "An elastically stable crystal can still have unstable vibrations.", "The values leave out spin–orbit coupling.", "The remaining notes are on the crystal's structure and ground state.", "The gap in r²SCAN is typically 20 to 30% too narrow, by our tests."], "structure": {"cell": {"a": 12.573, "b": 6.327, "c": 10.958}, "sites": [["Al", "4a", 0.1815, 0.1502, 0], ["Al", "4a", 0.2321, 0.6463, 0.1668], ["Sn", "4a", 0.0157, 0.4496, 0.5245], ["Sn", "4a", 0.039, 0.0475, 0.298], ["S", "4a", 0.0084, 0.1409, 0.0586], ["S", "4a", 0.0634, 0.6456, 0.2419], ["S", "4a", 0.172, 0.986, 0.8151], ["S", "4a", 0.2133, 0.4847, 0.6381], ["S", "4a", 0.2269, 0.4893, 0.9837]], "relaxed_in": "r²SCAN", "starting_structure": "a guess, made by putting other elements into another crystal's structure, and relaxing or resizing it with learned potentials"}, "values": {"bulk_modulus_GPa": 26.4, "shear_modulus_GPa": 16.6, "young_modulus_GPa": 41.1, "poisson_ratio": 0.24, "elastically_stable": true, "elastic_constants_GPa": {"C11": 57.8, "C12": 7.5, "C13": 14.8, "C22": 48.9, "C23": 18.4, "C33": 50.6, "C44": 25.0, "C55": 12.9, "C66": 10.6}, "density_g_per_cm3": 3.44, "hydrostatic_bulk_modulus_GPa": 26.4, "bulk_modulus_bounds_GPa": [26.4, 26.5], "shear_modulus_bounds_GPa": [15.6, 17.5], "universal_anisotropy_index": 0.59, "bulk_over_shear_modulus": 1.6, "young_moduli_along_x_y_z_GPa": [53.4, 42.1, 41.1], "linear_compressibilities_along_x_y_z_per_TPa": [12.7, 14.4, 10.8], "longitudinal_sound_speed_km_per_s": 3.75, "transverse_sound_speed_km_per_s": 2.19, "mean_sound_speed_km_per_s": 2.43, "debye_temperature_K": 250, "minimum_lattice_thermal_conductivity_W_per_m_K": 0.54}, "ground_state": {"method": "r²SCAN", "program": "dft", "energy_above_hull_meV_per_atom": 0, "magnetic_order": "none"}, "run_times": {"this_property": ["r²SCAN relaxation in a fixed cell for the elastic constants, 7 runs (36 atoms, 24 k-points): from 25 s (3 steps) to 97 s (7 steps) on 16 vCPUs, summing to 7.9 min."]}}